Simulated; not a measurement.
{"film": "amorphous In–Ga oxide (In:Ga = 2:1)", "defect": "one added O", "series": "Added O atoms in amorphous In–Ga oxide (In:Ga = 2:1), from site to site", "method": "Plane-wave PAW DFT in our DFT code, at the one k-point (¼, ¼, ¼) and at the film's own fixed lattice. r²SCAN found the structures, with the middle of a smooth cutoff at 330 eV in the searches and then at 540 eV. HSE06, DD-PBE0 and HISS are single points at those structures, at 510 eV. DD-PBE0 has 1/ε∞ = 0.259 of exact exchange, by the film's calculated ε∞, and HISS is a double range-separated hybrid. An even number of electrons was relaxed without spin, and then tested for a lower magnetic state in r²SCAN, but in the hybrids only at a peroxide's saddles with a narrow gap. \"HSE06, relaxed\" is no single point, but has each structure converged again in HSE06. At each charge DFT relaxed starting structures about the site. Where a first round of those gave a form of the wanted sort, with an even number of electrons, a learned potential proposed more. The lowest form of that sort was taken, which needn't be the lowest in the cell. Where hops were searched, it then settled, step by step, into any lower minimum that it reaches with its charge kept, either over less than 0.2 eV or, if that minimum is no hop away, by a way no higher than its lowest hop. The film wasn't annealed about it. At −2 the added O is an oxide ion like the rest, and is taken to be the one that is left over when all O are matched to the perfect film's sites by the least movement. At 0 two O are bonded, as a peroxide. The first starts lay within about 3.5 Å of the chosen O, and were followed wherever they relaxed to. The charge −1, which has one hole within 4.2 Å of the added O, was searched from their forms. A single hole counts as trapped if two atoms have at least 0.45 of its spin in r²SCAN, by Hirshfeld's moments. r²SCAN tends to spread a hole, and to distort the film too little about it. It may find none where a hybrid would, and the hybrids' single points may bind one too weakly. That, or a missed form, would make the correlation energy U too low. So a hole was also relaxed in HSE06 directly, with the metals pushed back from one O near the defect, and the spin set there. It began from r²SCAN's lowest minimum, or from the form with no hole, and r²SCAN's starts may include its result. In \"HSE06, relaxed\", levels and comparisons between sites take the lower of the two forms, unless that hole went over 4.2 Å away. Where it's over 0.1 eV the lower, those comparisons leave out the other methods' values that involve this charge, as a film's means always do. They leave out those values in every method where HSE06's hole didn't stay at the defect, and r²SCAN's lies over 0.2 eV above one that spread or went elsewhere. A hop moves the defect by over 1.5 Å, or changes which anions are bonded to each other. It keeps its charge all the way, and in r²SCAN has a barrier back of at least 0.15 eV. Ways on which the charge leaves for a band weren't aimed at, and don't count. An oxide ion often moves by pushing on the next, so any O within 3 Å of it may make that move. But where the spare's own place moves no more than 1.5 Å, it's called a rearrangement, and isn't ranked among the ion's hops. A peroxide's paths were searched without spin, so a lower one on which its two holes part would be missed. A hop's barrier is r²SCAN's highest saddle over the start, with no zero-point energy or correction for images. Where it has several, those within 0.1 eV of that one were tested too, and some lower ones, as where its prefactor is large. So was every saddle at which a peroxide's bond is over 1.6 Å long, or shared with a third O, as the hybrids raise those. Its rate adds the waiting time over any of them that lengthens the wait by a quarter or more in some method. An untested one may still be the slowest. A rate is along that one way, and counts no time in any minimum but the start. A hop's end may fall further. A single hop may be undone, so these aren't the activation energies of diffusion. Climbing-image nudged elastic bands (NEBs) ran towards the likeliest neighbouring minima. A saddle was sought at each hump, and any that converged was relaxed down both sides, until saddles, or NEBs with no hump, joined the two ends, or a few rounds had run. The lowest hops found are given, with each sort of end in turn. Rates are from harmonic transition-state theory with quantum modes and no thermal expansion, times Skodje and Truhlar's tunnelling factor for a parabolic barrier. A prefactor is one saddle's rate divided by exp(−barrier/kT), so it includes the zero-point energy, which the barrier leaves out. Every method's rate has r²SCAN's prefactor, in which any other mode within 15 cm⁻¹ of zero counts as 15. The modes are the whole cell's, at the lower cutoff. Structures and charges are r²SCAN's. A way that was still unjoined after a few rounds of NEBs was dropped, unless those put it under every joined hop, in which case more were run. In, Ga and Zn count as bonded to O, F or N within 2.65, 2.35 and 2.5 Å, and to Cl within 0.35 more. Two anions are bonded within 2.1 Å, or 2.3 with Cl. A metal's count of O leaves out an added O₂. Its bond to O is broken or made if it passes that length by 0.15 Å on both sides.", "film's_making": "The film is modelled by 8 cubic, periodic and stoichiometric cells of 180 atoms, with no surface and no hydrogen of their own. A learned potential cooled each from a melt, at 10 K/ps from 1,900 to 700 K, at no pressure. r²SCAN relaxed the cells to zero pressure, though a cube keeps a shear stress of about 1 GPa, and aged them: it put a vacancy (neutral, and +2) or a proton at each O, or a hydride beside each metal atom, relaxed, undid that and relaxed again, and kept any form that was over 0.04 eV lower with no O–O or metal–metal bond. A wider search can still find lower ones. A sputtered or ALD film isn't made so, and its structure may differ.", "known_errors": "At 14 sites of seven such defects in two compositions, r²SCAN's search was repeated with about twice the starts and paths. Two, of F and Cl in an O's place, found lower starts and hadn't ended. Of the others' 14 lowest barriers, eight stayed within 0.05 eV, and six fell, by 3 to 23%, so a lower hop is often missed. Converged again in cells four times as large, in r²SCAN at the lower cutoff, 13 barriers moved by 0.06 eV (root mean square; 4% of their mean), and one of them by about 20%. Another, which moves 26 atoms, didn't converge there. At the same structures, 94 r²SCAN barriers, none of them O₂'s, differed in VASP by 0.05 eV (root mean square; 4% of their mean), and the oxide ion's by 9%. Against the RPA at the same structures, 131 barriers of F, Cl, N₂ and the oxide ion differed by 8% in r²SCAN, 4% in HSE06, 5% in DD-PBE0 and 14% in HISS (root mean squares, over their mean of 1.3 eV). But 31 of a peroxide were on average 5% under the RPA's in r²SCAN, and 28% over it in HSE06, 33% in DD-PBE0 and 55% in HISS. These defects' prefactors weren't tested, and nor was the harmonic approximation.", "lab_check": "We know of no measured barrier or rate that is surely this defect's, so these values are unchecked.", "cell": {"atoms": "In48 Ga24 O108", "side_Å": 13.19, "film's_density_g/cm³": 6.44}, "site": "cell 3, site 124, an O that was chosen at random, apart from its cell's others", "charges": [{"charge": "−2", "start": {"it_is": "an oxide ion", "its_anions": [{"atom": "O", "its_metals_(and_how_many_O_each_has)": "Ga at 1.88 Å (5 O), In at 2.05 Å (5 O), In at 2.10 Å (5 O)", "Bader_charge_e": -1.32}]}, "other_charges'_lowest_forms,_with_electrons_at_the_conduction_edge": {"0": {"away_Å": 4.0, "over_this_start,_with_that_move_but_no_barrier_eV": {"r²SCAN": 1.17, "HSE06": 1.49, "DD-PBE0": 2.17, "HISS": 2.46, "HSE06, relaxed": 1.57}}, "−1": {"away_Å": 0.4, "over_this_start,_with_that_move_but_no_barrier_eV": {"r²SCAN": 0.87, "HSE06": 1.16, "DD-PBE0": 1.51, "HISS": 1.71, "HSE06, relaxed": 1.21}}}, "search": "22 relaxations at neighbouring places, 41 NEBs and 46 saddles, some of which may be the same", "hops": [{"hop": "the spare oxide ion moves on", "the_spare's_place_moves,_whichever_O_takes_it,_by_Å": 6.3, "saddles_on_the_way": 2, "film's_change": {"furthest_move": "O by 2.45 Å", "move_over_0.5_Å": "6 O, 2 In and 1 Ga", "bonds_broken": "6 In–O and 2 Ga–O", "bonds_made": "8 In–O and 1 Ga–O"}, "saddle": {"its_unstable_mode_moves_most": "O", "moving_O's_metals": "In at 2.05 Å (6 O), In at 2.12 Å (6 O), In at 2.43 Å (6 O)", "atoms_within_3.5_Å_of_the_moving_O_xyz": "O 0.00 0.00 0.00; In -0.17 1.70 1.14; In -0.25 -1.43 -1.54; In 2.14 -0.72 0.89; O 1.15 -2.35 0.19; O 2.56 0.53 -0.65; In 1.18 1.66 -1.84; O -2.27 0.89 1.52; O 1.86 1.03 1.95; O 0.61 0.00 -2.92; O -1.63 -2.49 -0.21; O 0.82 2.93 -0.27; In -2.54 -1.22 1.39; O -1.90 2.44 -1.12", "imaginary_wavenumber_cm⁻¹": 97}, "end": {"it_is": "an oxide ion", "its_anions": [{"atom": "O", "its_metals_(and_how_many_O_each_has)": "In at 2.09 Å (6 O), In at 2.10 Å (7 O), In at 2.10 Å (5 O)", "Bader_charge_e": -1.26}]}, "end_over_the_start_eV": {"r²SCAN": 0.34, "HSE06": 0.18, "DD-PBE0": 0.17, "HISS": -0.05, "HSE06, relaxed": 0.17}, "barrier_eV": {"r²SCAN": 0.6, "HSE06": 0.59, "DD-PBE0": 0.59, "HISS": 0.57, "HSE06, relaxed": 0.58}, "barrier's_range_across_methods": {"eV": 0.03, "percent_of_their_mean": 5}, "repeats": [{"method": "r²SCAN in VASP 6.6.1, with its usual PAW potentials (In_d, Ga_d, Zn and O), at 600 eV and at the same k-point and structures. Where a filled level lies within 0.5 eV of the conduction edge, the lower of a singlet and a triplet is taken. A charged cell's PBEsol start warns of BRMIX, as it begins from neutral atoms.", "barrier_eV": 0.63}], "zero-point_change_eV": 0.01, "other_saddles_that_slow_it": [{"over_r²SCAN's_highest_eV": {"r²SCAN": -0.05, "HSE06": -0.19, "DD-PBE0": -0.19, "HISS": -0.34}, "imaginary_wavenumber_cm⁻¹": 36, "zero-point_change_eV": 0.06, "prefactor_THz": {"100 °C": 0.49, "250 °C": 0.67, "400 °C": 0.76}}], "rates": {"100 °C": {"prefactor_THz": 3.0, "log10_of_the_rate_per_second": {"r²SCAN": 4.0, "HSE06": 4.5, "DD-PBE0": 4.6, "HISS": 4.8, "HSE06, relaxed": 4.6}, "range_in_decades": 0.8}, "250 °C": {"prefactor_THz": 3.2, "log10_of_the_rate_per_second": {"r²SCAN": 6.3, "HSE06": 6.8, "DD-PBE0": 6.8, "HISS": 7.1, "HSE06, relaxed": 6.9}, "range_in_decades": 0.7}, "400 °C": {"prefactor_THz": 3.4, "log10_of_the_rate_per_second": {"r²SCAN": 7.6, "HSE06": 8.1, "DD-PBE0": 8.1, "HISS": 8.3, "HSE06, relaxed": 8.1}, "range_in_decades": 0.7}}, "notes": ["Its rates count the other saddle given too, while the barrier and the prefactor beside them are those of r²SCAN's highest alone. A height over it is from single points at both saddles, as the search left them, with spin tested only at a narrow gap. Relaxed HSE06 takes HSE06's."]}, {"hop": "the spare oxide ion moves on", "the_spare's_place_moves,_whichever_O_takes_it,_by_Å": 4.45, "saddles_on_the_way": 3, "film's_change": {"furthest_move": "O by 1.95 Å", "move_over_0.5_Å": "8 O, 1 Ga and 1 In", "bonds_broken": "7 In–O and 2 Ga–O", "bonds_made": "6 In–O and 3 Ga–O"}, "saddle": {"its_unstable_mode_moves_most": "O", "moving_O's_metals": "Ga at 1.92 Å (5 O), In at 2.07 Å (5 O), In at 2.47 Å (6 O)", "atoms_within_3.5_Å_of_the_moving_O_xyz": "O 0.00 0.00 0.00; Ga -1.14 1.06 -1.12; In -0.41 -0.21 2.02; Ga -1.40 -1.73 -0.85; In 1.60 1.88 0.10; O -2.52 -0.14 -0.43; O 0.64 1.62 -1.89; O 0.03 1.84 2.05; O -0.59 -1.18 -2.41; In 1.40 -0.36 -2.51; O 2.89 0.37 0.51; O 1.29 -1.31 2.38; O 2.13 -1.84 -1.18; O -0.32 -3.05 -0.18; O -1.44 2.83 -0.53; In 1.54 -2.77 0.74; O -2.41 -0.19 2.51", "imaginary_wavenumber_cm⁻¹": 129}, "end": {"it_is": "an oxide ion", "its_anions": [{"atom": "O", "its_metals_(and_how_many_O_each_has)": "Ga at 1.90 Å (4 O), In at 2.11 Å (6 O), In at 2.15 Å (6 O), In at 2.41 Å (7 O)", "Bader_charge_e": -1.3}]}, "end_over_the_start_eV": {"r²SCAN": 0.63, "HSE06": 0.52, "DD-PBE0": 0.52, "HISS": 0.47, "HSE06, relaxed": 0.53}, "barrier_eV": {"r²SCAN": 0.92, "HSE06": 0.96, "DD-PBE0": 0.96, "HISS": 1.02, "HSE06, relaxed": 0.96}, "barrier's_range_across_methods": {"eV": 0.1, "percent_of_their_mean": 11}, "zero-point_change_eV": -0.02, "rates": {"100 °C": {"prefactor_THz": 26.0, "log10_of_the_rate_per_second": {"r²SCAN": 1.0, "HSE06": 0.5, "DD-PBE0": 0.4, "HISS": -0.4, "HSE06, relaxed": 0.4}, "range_in_decades": 1.4}, "250 °C": {"prefactor_THz": 26.0, "log10_of_the_rate_per_second": {"r²SCAN": 4.6, "HSE06": 4.2, "DD-PBE0": 4.2, "HISS": 3.6, "HSE06, relaxed": 4.1}, "range_in_decades": 1.0}, "400 °C": {"prefactor_THz": 26.0, "log10_of_the_rate_per_second": {"r²SCAN": 6.5, "HSE06": 6.2, "DD-PBE0": 6.2, "HISS": 5.8, "HSE06, relaxed": 6.2}, "range_in_decades": 0.8}}}], "barriers_of_the_other_hops_that_were_found,_in_r²SCAN_at_the_lower_cutoff_eV": [1.17, 1.24, 1.53, 1.98]}, {"charge": "0", "start": {"it_is": "a peroxide ion", "bonds": ["O–O at 1.480 Å"], "its_anions": [{"atom": "O", "its_metals_(and_how_many_O_each_has)": "Ga at 1.98 Å (6 O), In at 2.26 Å (6 O)", "Bader_charge_e": -0.75}, {"atom": "O", "its_metals_(and_how_many_O_each_has)": "In at 2.22 Å (5 O), In at 2.24 Å (6 O)", "Bader_charge_e": -0.71}]}, "other_charges'_lowest_forms,_with_electrons_at_the_conduction_edge": {"−1": {"away_Å": 3.7, "over_this_start,_with_that_move_but_no_barrier_eV": {"r²SCAN": -0.31, "HSE06": -0.32, "DD-PBE0": -0.66, "HISS": -0.75, "HSE06, relaxed": -0.35}}, "−2": {"away_Å": 4.0, "over_this_start,_with_that_move_but_no_barrier_eV": {"r²SCAN": -1.17, "HSE06": -1.49, "DD-PBE0": -2.17, "HISS": -2.46, "HSE06, relaxed": -1.57}}}, "search": "36 relaxations at neighbouring places, 17 NEBs and 19 saddles, some of which may be the same", "hops": [{"hop": "the O–O bond passes to another pair of O", "saddles_on_the_way": 3, "film's_change": {"furthest_move": "O by 2.82 Å", "move_over_0.5_Å": "5 O and 2 In", "bonds_broken": "6 In–O and 2 Ga–O", "bonds_made": "2 In–O and 3 Ga–O"}, "saddle": {"its_unstable_mode_moves_most": "O", "bonds": ["O–O at 1.860 Å"], "its_anions": [{"atom": "O", "its_metals_(and_how_many_O_each_has)": "Ga at 1.98 Å (5 O), Ga at 1.99 Å (5 O), In at 2.24 Å (5 O)", "Bader_charge_e": -0.97}, {"atom": "O", "its_metals_(and_how_many_O_each_has)": "Ga at 1.89 Å (4 O), Ga at 2.10 Å (5 O)", "Bader_charge_e": -0.74}], "moving_O's_metals": "Ga at 1.89 Å (4 O), Ga at 2.10 Å (5 O)", "atoms_within_3.5_Å_of_the_moving_O_xyz": "O 0.00 0.00 0.00; O 0.45 1.02 1.49; Ga 1.38 0.64 -1.12; Ga -1.44 0.38 1.48; O -0.29 -1.51 -1.47; O 2.44 -0.80 -0.98; O -2.37 -1.08 0.92; In 1.29 -2.48 -0.41; In -2.30 -1.20 -1.16; O 0.96 -2.23 1.66; O 0.65 1.02 -2.73; O -2.33 0.82 -1.76; In 1.74 -0.50 2.50; O 2.17 2.20 -0.49; Ga 1.36 2.74 1.12; O -2.55 1.85 1.18", "imaginary_wavenumber_cm⁻¹": 296}, "end": {"it_is": "a peroxide ion", "bonds": ["O–O at 1.485 Å"], "its_anions": [{"atom": "O", "its_metals_(and_how_many_O_each_has)": "Ga at 1.95 Å (5 O), In at 2.22 Å (5 O)", "Bader_charge_e": -0.7}, {"atom": "O", "its_metals_(and_how_many_O_each_has)": "Ga at 1.96 Å (4 O), Ga at 1.96 Å (4 O)", "Bader_charge_e": -0.73}]}, "end_over_the_start_eV": {"r²SCAN": 0.11, "HSE06": -0.08, "DD-PBE0": -0.09, "HISS": -0.31, "HSE06, relaxed": -0.11}, "barrier_eV": {"r²SCAN": 1.15, "HSE06": 1.43, "DD-PBE0": 1.46, "HISS": 1.61, "HSE06, relaxed": 1.41}, "barrier's_range_across_methods": {"eV": 0.46, "percent_of_their_mean": 33}, "repeats": [{"method": "r²SCAN in VASP 6.6.1, with its usual PAW potentials (In_d, Ga_d, Zn and O), at 600 eV and at the same k-point and structures. Where a filled level lies within 0.5 eV of the conduction edge, the lower of a singlet and a triplet is taken. A charged cell's PBEsol start warns of BRMIX, as it begins from neutral atoms.", "barrier_eV": 1.23}], "zero-point_change_eV": 0.02, "rates": {"100 °C": {"prefactor_THz": 5.6, "log10_of_the_rate_per_second": {"r²SCAN": -2.8, "HSE06": -6.6, "DD-PBE0": -7.0, "HISS": -9.0, "HSE06, relaxed": -6.3}, "range_in_decades": 6.2}, "250 °C": {"prefactor_THz": 6.4, "log10_of_the_rate_per_second": {"r²SCAN": 1.7, "HSE06": -1.0, "DD-PBE0": -1.3, "HISS": -2.7, "HSE06, relaxed": -0.8}, "range_in_decades": 4.4}, "400 °C": {"prefactor_THz": 6.8, "log10_of_the_rate_per_second": {"r²SCAN": 4.2, "HSE06": 2.1, "DD-PBE0": 1.9, "HISS": 0.8, "HSE06, relaxed": 2.3}, "range_in_decades": 3.4}}}], "barriers_of_the_other_hops_that_were_found,_in_r²SCAN_at_the_lower_cutoff_eV": [1.32, 1.48, 1.5, 1.61, 1.83, 1.96], "notes": ["In r²SCAN, HSE06, DD-PBE0, HISS and relaxed HSE06, another charge's lowest form lies under the top of every hop that was found, so it may sooner change its charge in a film that has free electrons. Doing so in place may take more."]}], "note_on_the_runs": "A run of rough relaxations has up to four, with the time of all and the steps of the longest.", "run_times": ["rough r²SCAN relaxations of a search, in our DFT code, 15 runs (181 atoms): 467 to 3,075 s each on 4 vCPUs (AMD EPYC, Intel Xeon).", "rough r²SCAN bands, with their saddles and descents, in our DFT code, 58 runs (181 atoms): 216 to 7,566 s each on 4 vCPUs (AMD EPYC, AMD EPYC 9755, Intel Xeon).", "r²SCAN saddle search and single point, in our DFT code, 3 runs (181 atoms): 354 to 700 s each on 8 vCPUs (AMD EPYC, Intel Xeon).", "single points in HSE06, DD-PBE0, HISS, with the search for lower states, in our DFT code, 6 runs (181 atoms): 42 to 58 s each on one H100.", "HSE06 saddle search and single point, in our DFT code, 3 runs (181 atoms): 29 to 39 s each on one H100.", "r²SCAN relaxation and single point, in our DFT code, 3 runs (181 atoms): 373 to 657 s each on 8 vCPUs (AMD EPYC 9755, Intel Xeon).", "HSE06 relaxation and single point, in our DFT code, 3 runs (181 atoms): 23 to 24 s each on one H100.", "the whole cell's rough r²SCAN force constants, by finite differences, in our DFT code, 7 runs (181 atoms): 204 to 234 s each on one H100.", "single points in r²SCAN, HSE06, DD-PBE0, HISS, with the search for lower states, in our DFT code, 4 runs (181 atoms): 41 to 50 s each on one H100."]}